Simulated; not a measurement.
{"series": "Paramagnetic pairs with an interstitial H in wurtzite GaN, at the charge +1", "what_changes": "its partner (a small v is a vacancy)", "about": "These values are gathered from the members' own records, and the series may have further members that aren't given here. A pair of members is compared in the methods that have both. The methods disagree on it if two put it in opposite orders, each by more than any stated margin, and it's otherwise too close to tell if one is within that margin. Signs are counted likewise. A percentage is null where the mean size is within the margin. Agreement between methods doesn't show that they're right.", "quantities": [{"quantity": "the principal hyperfine coupling of ⁶⁹Ga, for the shell and along the axis where it's largest in HSE06, in MHz", "methods_and_checks": ["These are calculated by DFT in VASP, in HSE06, a dielectric-dependent PBE0, r²SCAN and PBEsol, all at HSE06's static structure, with no spin–orbit coupling. Even in the hybrids, a small isotropic part can be off by tens of per cent or more for that reason, as each record's tests on radicals show. Each cell has one k-point. For the same spin density a coupling goes as 1/S. Against measured couplings, HSE06's median error in size was 7% for nuclei other than transition-metal guests' own, which passed our check, and 39% for those, which missed it: d³ and d⁵ ions were too small, and the d⁷ and d⁸ ions of Co, Ni and Cu too large."], "members": [{"member": "Ca_Ga, S = 1/2", "HSE06": -108.0, "DD-PBE0": -104.0, "r²SCAN": -97.0, "PBEsol": -55.2}, {"member": "F_i, S = 1/2", "note": "perhaps not the lowest state", "HSE06": -92.9, "DD-PBE0": -87.7, "r²SCAN": -91.6, "PBEsol": -74.2}, {"member": "Fe_Ga, S = 5/2", "HSE06": 16.1, "DD-PBE0": 17.2, "r²SCAN": 20.1, "PBEsol": 22.5}, {"member": "Li_Ga, S = 1", "HSE06": -58.1, "DD-PBE0": -56.3, "r²SCAN": -56.4, "PBEsol": -38.1}, {"member": "Mn_Ga, S = 2", "HSE06": 23.5, "DD-PBE0": 24.5, "r²SCAN": 28.4, "PBEsol": 30.3}, {"member": "N_i, S = 1/2", "HSE06": 109.0, "DD-PBE0": 109.0, "r²SCAN": 118.0, "PBEsol": 117.0}, {"member": "Sn_Ga, S = 1/2", "note": "never the lowest charge", "HSE06": 38.1, "DD-PBE0": 40.1, "r²SCAN": 41.3, "PBEsol": 46.7}, {"member": "v_Ga, S = 3/2", "note": "another state is close", "HSE06": -36.3, "DD-PBE0": -35.5, "r²SCAN": -38.2, "PBEsol": -31.7}, {"member": "v_N, S = 1/2", "note": "never the lowest charge", "HSE06": 870.0, "DD-PBE0": 871.0, "r²SCAN": 920.0, "PBEsol": 873.0}], "agreement": {"margin": 1.0, "all methods": {"on_each_member's_sign": {"agree": 9, "disagree": 0}, "on_each_pair's_order": {"agree": 35, "disagree": 1}}, "DD-PBE0 against HSE06": {"on_each_member's_sign": {"agree": 9, "disagree": 0}, "on_each_pair's_order": {"agree": 36, "disagree": 0}, "mean_difference": 1.88, "mean_absolute_difference_as_percent_of_the_mean_size": 1.2, "mean_absolute_difference_in_changes_between_members_as_percent_of_their_mean_size": 0.7}, "r²SCAN against HSE06": {"on_each_member's_sign": {"agree": 9, "disagree": 0}, "on_each_pair's_order": {"agree": 36, "disagree": 0}, "mean_difference": 9.24, "mean_absolute_difference_as_percent_of_the_mean_size": 6.4, "mean_absolute_difference_in_changes_between_members_as_percent_of_their_mean_size": 5.3}, "PBEsol against HSE06": {"on_each_member's_sign": {"agree": 9, "disagree": 0}, "on_each_pair's_order": {"agree": 35, "disagree": 1}, "mean_difference": 14.3, "mean_absolute_difference_as_percent_of_the_mean_size": 9.5, "mean_absolute_difference_in_changes_between_members_as_percent_of_their_mean_size": 5.7}}}, {"quantity": "the principal hyperfine coupling of ¹⁴N, for the shell and along the axis where it's largest in HSE06, in MHz", "methods_and_checks": ["These are calculated by DFT in VASP, in HSE06, a dielectric-dependent PBE0, r²SCAN and PBEsol, all at HSE06's static structure, with no spin–orbit coupling. Even in the hybrids, a small isotropic part can be off by tens of per cent or more for that reason, as each record's tests on radicals show. Each cell has one k-point. For the same spin density a coupling goes as 1/S. Against measured couplings, HSE06's median error in size was 7% for nuclei other than transition-metal guests' own, which passed our check, and 39% for those, which missed it: d³ and d⁵ ions were too small, and the d⁷ and d⁸ ions of Co, Ni and Cu too large."], "members": [{"member": "Ca_Ga, S = 1/2", "note": "In PBEsol this coupling differs between the one k-point and a mesh by 12% of the larger.", "HSE06": 97.2, "DD-PBE0": 89.1, "r²SCAN": 85.2, "PBEsol": 41.4}, {"member": "F_i, S = 1/2", "note": "perhaps not the lowest state", "HSE06": 118.0, "DD-PBE0": 114.0, "r²SCAN": 142.0, "PBEsol": 95.7}, {"member": "Fe_Ga, S = 5/2", "HSE06": 7.88, "DD-PBE0": 7.98, "r²SCAN": 9.45, "PBEsol": 8.28}, {"member": "Li_Ga, S = 1", "note": "In PBEsol this coupling differs between the one k-point and a mesh by 12% of the larger.", "HSE06": 46.5, "DD-PBE0": 42.3, "r²SCAN": 45.4, "PBEsol": 22.5}, {"member": "Mn_Ga, S = 2", "HSE06": 8.28, "DD-PBE0": 8.54, "r²SCAN": 9.94, "PBEsol": 9.59}, {"member": "N_i, S = 1/2", "HSE06": 98.5, "DD-PBE0": 93.4, "r²SCAN": 116.0, "PBEsol": 77.0}, {"member": "Sn_Ga, S = 1/2", "note": "never the lowest charge", "HSE06": 113.0, "DD-PBE0": 111.0, "r²SCAN": 113.0, "PBEsol": 102.0}, {"member": "v_Ga, S = 3/2", "note": "another state is close", "HSE06": 36.5, "DD-PBE0": 35.1, "r²SCAN": 44.1, "PBEsol": 25.9}, {"member": "v_N, S = 1/2", "note": "never the lowest charge", "HSE06": 24.7, "DD-PBE0": 24.6, "r²SCAN": 26.4, "PBEsol": 23.9}], "agreement": {"margin": 1.0, "all methods": {"on_each_member's_sign": {"agree": 9, "disagree": 0}, "on_each_pair's_order": {"agree": 31, "disagree": 4, "too_close_to_tell": 1}}, "DD-PBE0 against HSE06": {"on_each_member's_sign": {"agree": 9, "disagree": 0}, "on_each_pair's_order": {"agree": 35, "disagree": 0, "too_close_to_tell": 1}, "mean_difference": -2.73, "mean_absolute_difference_as_percent_of_the_mean_size": 4.6, "mean_absolute_difference_in_changes_between_members_as_percent_of_their_mean_size": 6.2}, "r²SCAN against HSE06": {"on_each_member's_sign": {"agree": 9, "disagree": 0}, "on_each_pair's_order": {"agree": 34, "disagree": 1, "too_close_to_tell": 1}, "mean_difference": 4.55, "mean_absolute_difference_as_percent_of_the_mean_size": 12.2, "mean_absolute_difference_in_changes_between_members_as_percent_of_their_mean_size": 22.3}, "PBEsol against HSE06": {"on_each_member's_sign": {"agree": 9, "disagree": 0}, "on_each_pair's_order": {"agree": 32, "disagree": 3, "too_close_to_tell": 1}, "mean_difference": -16.0, "mean_absolute_difference_as_percent_of_the_mean_size": 26.8, "mean_absolute_difference_in_changes_between_members_as_percent_of_their_mean_size": 36.9}}}]}